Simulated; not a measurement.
{"property": "how strain changes a point defect's energies", "host": "zinc-blende ZnSe", "formula": "ZnSe", "defect": "P on a site of Se", "symbol": "P_Se", "method": "Plane-wave PAW DFT, in a supercell of 256 sites with one k-point away from Γ, Gaussian smearing of 0.01 eV and no symmetry, at 0 K and without vibrations, dispersion or spin–orbit coupling. Each charge starts from its own lowest site, structure and spin, which a search of many sites, rebonded shapes and random moves had found in r²SCAN and HSE06, without strain. HSE06 relaxed the atoms to 0.005 eV/Å without strain, and to 0.01 at each strain of the series. DD-r²SCAN, r²SCAN and HSEsol each moved the atoms again, without strain. Each method has its own lattice and elastic constants, and its cutoff's middle is 390 eV in HSE06, 450 eV in DD-r²SCAN, 450 eV in r²SCAN and 570 eV in HSEsol. DD-r²SCAN is a dielectric-dependent global hybrid on r²SCAN, whose 15.6% of exact exchange is the inverse of r²SCAN's optical permittivity. G₀W₀ gives only the slope of the host's gap, on r²SCAN's orbitals and lattice and among 6×6×6 k-points. Each relaxed cell was searched for lower electronic states, with an open shell's net spin held. A strained one starts from the unstrained structure and magnetic order, so another form may come lower under strain. Dipoles come from the stress less the perfect supercell's, averaged over the defect's own symmetry. Charged formation energies have Kumagai and Oba's correction, with r²SCAN's static permittivity and its slope in the strain. Their dipoles take the band edge's own slope, in place of the program's estimated offset.", "known_error": "Against measurements, and as a share of their mean size, HSE06 missed the volumes of 12 dopants in Si, Ge, GaAs and diamond by 20% on average, the pressure shifts of 16 levels in Si, Ge, GaAs and InP by 19%, and the traceless dipoles of 6 defects in Si and diamond by 26%, with every clear sign right. Most of those levels' shifts are largely the band's own. No other host was checked, and so no oxide or nitride.", "definitions": "Strain and stress are positive in tension. The conventional cell's a lies along x and its b in the plane of x and y, and tensors are listed as xx, yy, zz, yz, xz and xy. The elastic dipole is minus the formation energy's slope in the strain, with the atoms' chemical potentials fixed. The relaxation volume is that energy's slope in the pressure, where 1 Å³ is 6.24 meV/GPa. It's the crystal's change of volume at a fixed number of sites. An atom's listed neighbours are only its nearest, and may leave out bonds that are over about a tenth longer. A charged defect's values depend on where its electrons go, and have the Fermi level tied to the valence band's top unless they name the conduction band. Where a strain splits either edge, dipoles and slopes take its mean, while the series takes the highest valence state and the lowest conduction one. Under biaxial strain the crystal is a film on the named plane with a free face, and under uniaxial stress a bar along the named direction with free sides, both by linear elasticity. Slopes are for the printed orientation under each equivalent plane or direction. The series takes at each sign the one that lowers the energy most, as if the defect could turn. Each charge is oriented and turned by itself, so the difference of two charges' printed slopes needn't be a level's.", "notes": ["r²SCAN has no value for the charge 0, since its spin was shared out differently."], "host_crystal": {"space_group": "F-43m", "a_b_c_Å": {"HSE06": [5.701, 5.701, 5.701], "DD-r²SCAN": [5.664, 5.664, 5.664], "r²SCAN": [5.667, 5.667, 5.667], "HSEsol": [5.633, 5.633, 5.633]}, "volume_per_atom_Å3": {"HSE06": 23.16, "DD-r²SCAN": 22.71, "r²SCAN": 22.74, "HSEsol": 22.35}, "bulk_modulus_GPa": {"HSE06": 62, "DD-r²SCAN": 67, "r²SCAN": 65, "HSEsol": 68}, "elastic_constants_in_HSE06_GPa": {"C11": 87, "C12": 50, "C44": 40}, "band_gap_eV": {"HSE06": 2.34, "DD-r²SCAN": 2.82, "r²SCAN": 1.88, "HSEsol": 2.36}, "gap_under_pressure_meV_per_GPa": {"HSE06": 72.1, "DD-r²SCAN": 69.9, "r²SCAN": 65.6, "HSEsol": 66.7, "G₀W₀": 77.5}, "dipole_to_add_per_unit_charge_for_the_conduction_band_in_HSE06_eV": [4.5, 4.5, 4.5, 0.0, 0.0, 0.0]}, "states": [{"charge": 1, "net_spin_μB": 0, "structure_in_HSE06": {"point_group_within_0.04_Å": "m", "in_words": "One P has 3 Zn at 2.30 to 2.37 Å and 1 Se at 2.37 Å, and lies 0.91 Å from a site of Se, which in the perfect crystal has 4 neighbours at a mean 2.47 Å. The host's other largest moves are Se by 0.86 Å, Zn by 0.56 Å, Zn by 0.54 Å and Zn by 0.52 Å.", "nearest_atoms_Å": ["P 0.00 0.00 0.00", "Zn -2.16 0.56 0.56", "Se 0.00 1.68 1.68", "Zn 1.15 0.91 -1.87", "Zn 1.15 -1.87 0.91", "Zn -2.08 -2.33 -2.33", "Zn -2.07 3.95 3.95"]}, "Bader_charges_and_volumes_in_HSE06": "P -0.53 e and 27.4 Å³; the perfect host's Se -0.86 e and 31.6 Å³; the perfect host's Zn +0.86 e and 14.7 Å³", "elastic_dipole_eV": {"HSE06": [10.2, 4.6, 4.6, -2.3, 0.6, 0.6], "DD-r²SCAN": [10.3, 4.5, 4.5, -2.8, 0.6, 0.6], "r²SCAN": [9.9, 4.3, 4.3, -2.8, 0.6, 0.6], "HSEsol": [10.3, 4.7, 4.7, -2.8, 0.6, 0.6]}, "relaxation_volume_Å3": {"HSE06": 16.8, "DD-r²SCAN": 15.4, "r²SCAN": 15.1, "HSEsol": 15.3}, "relaxation_volume_with_the_Fermi_level_at_the_conduction_band_Å3": {"HSE06": 28.3, "DD-r²SCAN": 26.6, "r²SCAN": 25.6, "HSEsol": 26.0}, "slopes_of_the_formation_energy": {"meV_per_%_of_biaxial_strain": {"(0 0 1), (0 1 0)": {"HSE06": -95, "DD-r²SCAN": -95, "r²SCAN": -92, "HSEsol": -94}, "(1 0 0)": {"HSE06": 25, "DD-r²SCAN": 31, "r²SCAN": 32, "HSEsol": 29}}, "meV_per_%_of_strain_under_uniaxial_stress": {"[1 1 0], [1 0 1]": {"HSE06": -54, "DD-r²SCAN": -54, "r²SCAN": -53, "HSEsol": -53}, "[1 -1 0], [1 0 -1]": {"HSE06": -41, "DD-r²SCAN": -42, "r²SCAN": -40, "HSEsol": -41}, "[0 1 1]": {"HSE06": 35, "DD-r²SCAN": 44, "r²SCAN": 44, "HSEsol": 42}, "[0 1 -1]": {"HSE06": -11, "DD-r²SCAN": -12, "r²SCAN": -12, "HSEsol": -13}}}}, {"charge": 0, "net_spin_μB": 1, "structure_in_HSE06": {"point_group_within_0.04_Å": "3m", "in_words": "One P has 3 Zn at 2.34 Å and 1 Zn at 2.57 Å, and lies on a site of Se, which in the perfect crystal has 4 neighbours at a mean 2.47 Å. The largest moments, in μB, are 0.45 on P and 0.11 on Zn.", "nearest_atoms_Å": ["P 0.00 0.00 0.00", "Zn -1.47 1.29 1.29", "Zn 1.29 1.29 -1.46", "Zn 1.29 -1.47 1.29", "Zn -1.49 -1.49 -1.48"]}, "Bader_charges_and_volumes_in_HSE06": "P -0.76 e and 28.7 Å³", "elastic_dipole_eV": {"HSE06": [-1.4, -1.4, -1.4, -1.3, -1.3, -1.3], "DD-r²SCAN": [-1.5, -1.5, -1.5, -1.4, -1.4, -1.4], "HSEsol": [-1.7, -1.7, -1.7, -1.5, -1.5, -1.5]}, "relaxation_volume_Å3": {"HSE06": -3.5, "DD-r²SCAN": -3.6, "HSEsol": -4.0}, "slopes_of_the_formation_energy": {"meV_per_%_of_biaxial_strain": {"(0 0 1), (0 1 0), (1 0 0)": {"HSE06": 12, "DD-r²SCAN": 12, "HSEsol": 14}}, "meV_per_%_of_strain_under_uniaxial_stress": {"[1 1 0], [0 1 1], [1 0 1]": {"HSE06": 19, "DD-r²SCAN": 20, "HSEsol": 22}, "[1 -1 0], [1 0 -1], [0 1 -1]": {"HSE06": -7, "DD-r²SCAN": -8, "HSEsol": -8}}}}, {"charge": -1, "net_spin_μB": 0, "structure_in_HSE06": {"point_group_within_0.04_Å": "-43m", "in_words": "One P has 4 Zn at 2.30 Å, and lies on a site of Se, which in the perfect crystal has 4 neighbours at a mean 2.47 Å.", "nearest_atoms_Å": ["P 0.00 0.00 0.00", "Zn -1.33 1.33 1.33", "Zn -1.33 -1.33 -1.33", "Zn 1.33 1.33 -1.33", "Zn 1.33 -1.33 1.33"]}, "Bader_charges_and_volumes_in_HSE06": "P -0.94 e and 27.8 Å³", "elastic_dipole_eV": {"HSE06": [-1.9, -1.9, -1.9, 0.0, 0.0, 0.0], "DD-r²SCAN": [-2.1, -2.1, -2.1, 0.0, 0.0, 0.0], "r²SCAN": [-2.3, -2.3, -2.3, 0.0, 0.0, 0.0], "HSEsol": [-2.1, -2.1, -2.1, 0.0, 0.0, 0.0]}, "relaxation_volume_Å3": {"HSE06": -4.9, "DD-r²SCAN": -5.0, "r²SCAN": -5.6, "HSEsol": -5.0}, "relaxation_volume_with_the_Fermi_level_at_the_conduction_band_Å3": {"HSE06": -16.4, "DD-r²SCAN": -16.2, "r²SCAN": -16.1, "HSEsol": -15.7}, "slopes_of_the_formation_energy": {"meV_per_%_of_biaxial_strain": {"(0 0 1), (0 1 0), (1 0 0)": {"HSE06": 16, "DD-r²SCAN": 17, "r²SCAN": 19, "HSEsol": 17}}, "meV_per_%_of_strain_under_uniaxial_stress": {"[1 1 0], [1 -1 0], [1 0 -1], [0 1 1], [0 1 -1], [1 0 1]": {"HSE06": 8, "DD-r²SCAN": 9, "r²SCAN": 9, "HSEsol": 9}}}}], "levels": [{"transition": "(+1/0)", "above_the_valence_band_eV": {"HSE06": 0.36, "DD-r²SCAN": 0.24, "HSEsol": 0.17}, "growth_of_its_distance_from_the_valence_band_meV_per_GPa": {"HSE06": -126, "DD-r²SCAN": -118, "HSEsol": -121}, "growth_of_its_distance_from_the_conduction_band_meV_per_GPa": {"HSE06": 199, "DD-r²SCAN": 188, "HSEsol": 188}}, {"transition": "(0/-1)", "above_the_valence_band_eV": {"HSE06": 0.36, "DD-r²SCAN": 0.49, "HSEsol": 0.31}, "growth_of_its_distance_from_the_valence_band_meV_per_GPa": {"HSE06": -9, "DD-r²SCAN": -9, "HSEsol": -6}, "growth_of_its_distance_from_the_conduction_band_meV_per_GPa": {"HSE06": 81, "DD-r²SCAN": 79, "HSEsol": 73}}], "agreement_of_the_methods": "Each of the defect's volumes and slopes has 3 to 4 methods. Of the 19 that aren't close to zero, they agree on every sign, and their range is a median 12% of the largest size. They agree on the order of the charges' volumes.", "series_in_HSE06": {"hydrostatic_pressure": {"volume_change_%": [-1.5, 0.0, 1.5], "pressure_GPa": [0.97, 0.0, -0.9], "band_gap_eV": [2.405, 2.338, 2.271], "charge_+1": {"change_in_formation_energy_meV": [96, 0, -100], "the_same_at_the_conduction_band_meV": [163, 0, -166], "mean_distance_from_P_to_its_3_nearest_Zn_Å": [2.342, 2.351, 2.36]}, "charge_0": {"change_in_formation_energy_meV": [-22, 0, 19], "mean_distance_from_P_to_its_4_nearest_Zn_Å": [2.382, 2.4, 2.42]}, "charge_-1": {"change_in_formation_energy_meV": [-30, 0, 27], "mean_distance_from_P_to_its_4_nearest_Zn_Å": [2.292, 2.301, 2.311]}, "(+1/0)_above_the_valence_band_eV": [0.24, 0.358, 0.476], "(0/-1)_above_the_valence_band_eV": [0.35, 0.357, 0.366], "notes": ["At 0 and +1.5%, the two levels of the charge 0 are in reverse order, so it isn't stable at any Fermi level there."]}, "biaxial_strain_on_(0 0 1)_unless_another_is_named": {"strain_%": [-2.0, -1.0, 0.0, 1.0, 2.0], "stress_GPa": [-1.68, -0.82, 0.0, 0.77, 1.49], "volume_change_per_unit_strain": 0.85, "band_gap_eV": [2.349, 2.346, 2.338, 2.247, 2.16], "rise_of_the_valence_top_beyond_its_mean_slope_meV": [60, 28, 0, 51, 98], "what_spin–orbit_coupling_would_add_to_that_rise_meV": [1, 0, 0, -23, -39], "charge_+1": {"plane": ["(1 0 0)", "(1 0 0)", null, "(0 0 1)", "(0 0 1)"], "change_in_formation_energy_meV": [-8, -1, 0, -46, -99], "the_same_at_the_conduction_band_meV": [4, 8, 0, -136, -276], "mean_distance_from_P_to_its_3_nearest_Zn_Å": [2.342, 2.346, 2.351, 2.356, 2.362]}, "charge_0": {"change_in_formation_energy_meV": [-82, -33, 0, -7, -31], "mean_distance_from_P_to_its_4_nearest_Zn_Å": [2.369, 2.376, 2.4, 2.385, 2.393]}, "charge_-1": {"change_in_formation_energy_meV": [-92, -45, 0, -35, -66], "mean_distance_from_P_to_its_4_nearest_Zn_Å": [2.291, 2.296, 2.301, 2.307, 2.312]}, "(+1/0)_above_the_valence_band_eV": [0.284, 0.326, 0.358, 0.396, 0.426], "(0/-1)_above_the_valence_band_eV": [0.347, 0.345, 0.357, 0.329, 0.322], "notes": ["At 0, +1% and +2%, the two levels of the charge 0 are in reverse order, so it isn't stable at any Fermi level there."]}, "uniaxial_stress_along_[1 1 0]_unless_another_is_named": {"strain_%": [-1.0, 0.0, 1.0], "stress_GPa": [-0.81, 0.0, 0.78], "volume_change_per_unit_strain": 0.43, "band_gap_eV": [2.31, 2.338, 2.292], "rise_of_the_valence_top_beyond_its_mean_slope_meV": [45, 0, 26], "what_spin–orbit_coupling_would_add_to_that_rise_meV": [-20, 0, -5], "charge_+1": {"direction": ["[0 1 1]", null, "[1 1 0]"], "change_in_formation_energy_meV": [5, 0, -31], "the_same_at_the_conduction_band_meV": [-23, 0, -77], "mean_distance_from_P_to_its_3_nearest_Zn_Å": [2.351, 2.351, 2.352]}, "charge_0": {"direction": ["[1 1 0]", null, "[1 -1 0]"], "change_in_formation_energy_meV": [-37, 0, -7], "mean_distance_from_P_to_its_4_nearest_Zn_Å": [2.38, 2.4, 2.404]}, "charge_-1": {"change_in_formation_energy_meV": [-53, 0, -18], "mean_distance_from_P_to_its_4_nearest_Zn_Å": [2.299, 2.301, 2.303]}, "(+1/0)_above_the_valence_band_eV": [0.316, 0.358, 0.382], "(0/-1)_above_the_valence_band_eV": [0.342, 0.357, 0.347], "notes": ["At 0 and +1%, the two levels of the charge 0 are in reverse order, so it isn't stable at any Fermi level there."]}}, "run_times": ["HSE06 relaxation and search for lower states of the perfect supercell, in the DFT code (256 atoms): 89 s on one H100.", "HSE06 relaxation and search for lower states, in the DFT code, 3 runs (256 atoms): 96 to 113 s each on one H100.", "HSE06 relaxations and searches for lower states under strain of the perfect supercell, in the DFT code, 6 runs (256 atoms): 170 to 339 s each on one H100.", "HSE06 relaxations and searches for lower states under strain, in the DFT code, 3 runs (256 atoms): 696 to 973 s each on one H100.", "DD-r²SCAN relaxation and search for lower states of the perfect supercell, in the DFT code (256 atoms): 132 s on one H100.", "DD-r²SCAN relaxation and search for lower states, in the DFT code, 3 runs (256 atoms): 132 to 160 s each on one H100.", "r²SCAN relaxation and search for lower states of the perfect supercell, in the DFT code (256 atoms): 343 s on 32 vCPUs (Intel Xeon).", "r²SCAN relaxation and search for lower states, in the DFT code, 3 runs (256 atoms): 523 to 2,711 s each on 32 vCPUs (AMD EPYC 9755, Intel Xeon Platinum 8488C).", "HSEsol relaxation and search for lower states of the perfect supercell, in the DFT code (256 atoms): 158 s on one H100.", "HSEsol relaxation and search for lower states, in the DFT code, 3 runs (256 atoms): 168 to 187 s each on one H100."]}